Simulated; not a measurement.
{"formula": "Sr2GeAs2", "space_group": "P2_1/c", "property": "effective masses", "method": {"name": "r²SCAN+rVV10 without spin–orbit coupling or phonons, as the bare bands' conductivity masses, averaged over each edge's carriers at 300 K", "program": "The DFT code and BoltzTraP2 26.3.1", "known_error": "In our tests against HSE06 with spin–orbit coupling, r²SCAN's mean masses were 8% off for the electrons of 12 semiconductors and 13% off for the holes of nine, which were mostly too light."}, "notes": ["A carrier's mass is the harmonic mean over directions.", "The distance to the next band is the least at one k-point, among the states within 0.1 eV of the edge.", "Coordinates of k are in the reciprocal axes of the conventional cell."], "caution": "The crystal's structure or ground state is in some doubt; see the notes after the results.", "structure": {"cell": {"a": 8.398, "b": 9.217, "c": 7.36, "beta": 105.68}, "sites": [["Sr", "4e", 0, 0.1365, 0.2532], ["Sr", "4e", 0.4766, 0.6635, 0.1041], ["Ge", "4e", 0.3576, 0.0385, 0.9797], ["As", "4e", 0.231, 0.606, 0.6726], ["As", "4e", 0.243, 0.1093, 0.6592]], "relaxed_in": "r²SCAN+rVV10", "starting_structure": "a guess, made by putting other elements into another crystal's structure, and relaxing or resizing it with learned potentials"}, "values": {"electron_mass_mₑ": 0.49, "electron_masses_by_direction_mₑ": {"at 6° from c": 0.24, "along b": 0.67, "at 6° from the normal to the bc plane": 2.0}, "electron_density_of_states_mass_mₑ": 1.0, "effective_density_of_conduction_states_at_300_K_per_cm3": 2.6e+19, "conduction_bottom_at": "near k = (0.18, 0, 0.38)", "distance_to_the_next_conduction_band_eV": 0.21, "hole_mass_mₑ": 1.2, "hole_masses_by_direction_mₑ": {"at 13° from the normal to the ab plane": 0.74, "at 13° from a": 1.4, "along b": 2.8}, "hole_density_of_states_mass_mₑ": 2.0, "effective_density_of_valence_states_at_300_K_per_cm3": 6.8e+19, "valence_top_at": "near k = (0, 0.42, 0)", "distance_to_the_next_valence_band_eV": 0.0}, "ground_state": {"method": "r²SCAN+rVV10", "program": "dft", "energy_above_hull_meV_per_atom": 23, "magnetic_order": "none"}, "notes_on_the_results": {"notes": ["The remaining notes are on the crystal's structure and ground state.", "At its size, the gap in r²SCAN+rVV10 is typically 20 to 40% too narrow, by our tests, and can be under half the real one."]}, "run_times": {"this_property": ["r²SCAN+rVV10 single point with band energies, 7 runs (20 atoms, 40 k-points): from 10 s (bands at 2 k-points) to 59 s (bands at 320 k-points) on 16 vCPUs (AMD EPYC), summing to 4.5 min.", "BoltzTraP2, band interpolation and Boltzmann transport (20 atoms, 4 bands, 773 irreducible k-points): 28 s on 4 vCPUs (AMD EPYC).", "Together these used 75 vCPU-minutes."]}}